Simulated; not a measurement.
{"property": "wetting of a surface by a metal: the energies of its first pseudomorphic layers", "metal": "Zr", "substrate": "bare TiN(111), ending in Ti", "series": ["Whole layers on bare TiN(111), ending in Ti, by the metal", "Whole layers of Zr, by the substrate"], "slab": "The slab was cut from the bulk crystal, with 7 atomic layers, of which 4 are Ti. The lowest 3 are held at the bulk's places. A held layer of O covers its back. Its cell has 8 atoms. This slab's lowest state is magnetic in r²SCAN+rVV10, and more weakly so in RPBE, which wasn't checked against a measurement.", "method": "Plane-wave PAW DFT, with a dipole correction, a 16×16 k-mesh and 0.15 eV of Gaussian smearing, from which the energies are extrapolated to none. r²SCAN+rVV10 (cutoff 570 eV) chose the structures. PBEsol (510 eV), rev-vdW-DF2 (510 eV) and RPBE (510 eV) relaxed those again wherever they give a value, with no wider search. All are on r²SCAN+rVV10's lattice. In the DFT code each final energy had a search for lower electronic states with collinear spins, which doesn't try every magnetic order. There is no spin–orbit, zero-point or thermal term, and no vibrations were calculated. The free atom is in each method's lowest state, which needn't be the real atom's.", "search": "Each layer has one atom in the face's smallest cell. It was relaxed from several symmetric places on each of the lowest stacks so far. Each method then relaxed the best again from a shifted start with no symmetry, while the other places may be saddles. The face's smallest cell allows nothing with a longer period, such as a slightly denser or looser layer, a dislocation, a ripple, or an alloy or antiferromagnetic order within a layer, any of which could lie lower. The clean face is unreconstructed too, which favours wetting where the real one reconstructs.", "definitions": "A layer's energy is the best stack's with it less the best without it, for each atom, over the unstrained bulk metal. If the first is negative, a whole layer is lower than large islands on this bare surface, so the metal wets it in equilibrium. If it's positive, this pseudomorphic layer alone doesn't wet.", "known_errors": "This method missed our own mark against measurements. In r²SCAN+rVV10 the first layer's sign gave the observed growth in 29 of 35 pairs, and wrongly said 'wets' in 1 and 'does not wet' in 5, while guessing that metals alone are wetted gets 29. Most of the latter misses are cobalt's. Real growth needn't be in equilibrium, and no nitride or carbide was among those pairs. On twelve of their own faces, metals' layers, which should be zero, were within 0.04 eV of it (about 1% of their cohesive energies). The smallest cell can hold a layer that isn't stable. ", "doubts": ["Some of these results are doubtful; see the notes after them."], "layers'_energies_over_the_bulk_metal_eV": {"layer 1": {"r²SCAN+rVV10": -0.17, "PBEsol": -0.19, "rev-vdW-DF2": -0.19, "RPBE": -0.11}, "layer 2": {"r²SCAN+rVV10": 0.19, "PBEsol": 0.1, "rev-vdW-DF2": 0.12, "RPBE": 0.19}, "layer 3": {"r²SCAN+rVV10": 0.11, "PBEsol": 0.05, "rev-vdW-DF2": 0.06, "RPBE": 0.12}}, "agreement_on_the_sign": {"layer 1": "all 4 methods agree", "layer 2": "all 4 methods agree", "layer 3": "all 4 methods agree"}, "first_layer's_change_of_the_surface_energy_J_per_m2": {"r²SCAN+rVV10": -0.35, "PBEsol": -0.4, "rev-vdW-DF2": -0.39, "RPBE": -0.23}, "first_layer's_binding_against_free_atoms_eV": {"r²SCAN+rVV10": 6.12, "PBEsol": 6.98, "rev-vdW-DF2": 6.54, "RPBE": 5.77}, "free_atom's_unpaired_electrons": {"r²SCAN+rVV10": 4.0, "PBEsol": 4.0, "rev-vdW-DF2": 2.0, "RPBE": 2.0}, "bulk_metal_cohesive_energy_eV": {"r²SCAN+rVV10": 5.96, "PBEsol": 6.79, "rev-vdW-DF2": 6.35, "RPBE": 5.66}, "in_r²SCAN+rVV10": {"surface_cell_ang": [[2.587, -1.494], [0.0, 2.987]], "bulk_metal": "hcp, with a = 3.234 Å and c = 5.139 Å", "principal_strains_of_the_layers_percent": {"against its own hcp (0001)": [-7.6, -7.6]}, "clean_slab": {"work_function_eV": 4.57}, "with 1 layer": {"neighbours_beneath_from_the_first_layer_up": ["3 Ti at 3.09 Å, and straight above Ti at a depth of 4.95 Å"], "top_layer's_other_places_over_this_one_eV": {"3 Ti at 3.13 Å, and straight above N at a depth of 3.77 Å": 0.11, "1 Ti at 2.78 Å, and straight above Ti at a depth of 2.78 Å": 0.57}, "Hirshfeld_moments_from_the_first_layer_up_muB": [0.57], "top_layer's_d_band_centre_within_-10_to_8_eV_of_the_Fermi_level_eV": 1.63, "work_function_eV": 4.35, "atoms_ang": ["O 0.000 0.000 2.000", "Ti 1.725 0.000 2.950", "N 0.862 1.494 4.170", "Ti 0.000 0.000 5.389", "N 1.725 0.000 6.621", "Ti 0.862 1.494 7.847", "N 0.000 0.000 9.070", "Ti 1.725 0.000 10.227", "Zr 3.449 -2.986 12.794"]}, "with 2 layers": {"neighbours_beneath_from_the_first_layer_up": ["2 Ti at 3.03 Å and 1 Ti at 3.45 Å", "2 Zr at 3.16 Å"], "bader_charges_from_the_first_layer_up_e": [-0.01, -0.04], "Hirshfeld_moments_from_the_first_layer_up_muB": [0.0, 0.53], "top_layer's_d_band_centre_within_-10_to_8_eV_of_the_Fermi_level_eV": 1.64, "work_function_eV": 4.44, "atoms_ang": ["O 0.000 0.000 2.000", "Ti 1.725 0.000 2.950", "N 0.862 1.494 4.170", "Ti 0.000 0.000 5.389", "N 1.726 -0.003 6.624", "Ti 0.864 1.492 7.860", "N 0.002 -0.003 9.072", "Ti 1.731 -0.011 10.218", "Zr 3.191 -2.540 12.836", "Zr 4.504 -4.816 15.623"]}, "with 3 layers": {"neighbours_beneath_from_the_first_layer_up": ["2 Ti at 3.05 Å and 1 Ti at 3.33 Å", "2 Zr at 3.20 Å", "2 Zr at 3.15 Å and 1 Zr at 3.65 Å, and straight above Zr at a depth of 5.60 Å"], "Hirshfeld_moments_from_the_first_layer_up_muB": [-0.01, -0.02, 0.52], "top_layer's_d_band_centre_within_-10_to_8_eV_of_the_Fermi_level_eV": 1.64, "work_function_eV": 4.42, "atoms_ang": ["O 0.000 0.000 2.000", "Ti 1.725 0.000 2.950", "N 0.862 1.494 4.170", "Ti 0.000 0.000 5.389", "N 1.726 -0.003 6.623", "Ti 0.864 1.491 7.857", "N 0.002 -0.003 9.072", "Ti 1.730 -0.009 10.219", "Zr 3.284 -2.698 12.831", "Zr 4.531 -4.860 15.659", "Zr 5.932 -7.288 18.429"]}}, "notes_on_the_results": {"doubts": ["The clean slab is magnetic in r²SCAN+rVV10, PBEsol, rev-vdW-DF2 and RPBE, which may be an artefact, and the energies there include whatever of that magnetism the metal quenches.", "With the stack of 1, a layer moved from r²SCAN+rVV10's structure by 0.7 Å in PBEsol, 0.6 Å in rev-vdW-DF2 and 0.6 Å in RPBE, so that energy is of another structure, which also affects any that is counted from it."]}, "run_times": ["r²SCAN+rVV10 relaxation of a clean slab (8 atoms): 151 s on 16 vCPUs (AMD EPYC).", "r²SCAN+rVV10 relaxation of whole layers, with the search for lower states, in the DFT code, 30 runs (9 to 11 atoms): 98 to 1,554 s each on 8 vCPUs (AMD EPYC, Intel Xeon).", "r²SCAN+rVV10 relaxation of whole layers from a shifted start, with no symmetry, in the DFT code, 3 runs (9 to 11 atoms): 155 to 556 s each on 8 vCPUs (AMD EPYC).", "PBEsol relaxation of a clean slab (8 atoms): 11 s on 16 vCPUs (AMD EPYC).", "PBEsol relaxation of whole layers, with the search for lower states, in the DFT code, 4 runs (9 to 11 atoms): 91 to 261 s each on 8 vCPUs (AMD EPYC).", "PBEsol relaxation of whole layers from a shifted start, with no symmetry, in the DFT code, 3 runs (9 to 11 atoms): 89 to 302 s each on 8 vCPUs (AMD EPYC).", "rev-vdW-DF2 relaxation of a clean slab (8 atoms): 10 s on 16 vCPUs (AMD EPYC).", "rev-vdW-DF2 relaxation of whole layers, with the search for lower states, in the DFT code, 4 runs (9 to 11 atoms): 181 to 349 s each on 8 vCPUs (AMD EPYC).", "rev-vdW-DF2 relaxation of whole layers from a shifted start, with no symmetry, in the DFT code, 3 runs (9 to 11 atoms): 92 to 165 s each on 8 vCPUs (AMD EPYC).", "RPBE relaxation of a clean slab (8 atoms): 12 s on 16 vCPUs (AMD EPYC).", "RPBE relaxation of whole layers, with the search for lower states, in the DFT code, 4 runs (9 to 11 atoms): 135 to 322 s each on 8 vCPUs (AMD EPYC).", "RPBE relaxation of whole layers from a shifted start, with no symmetry, in the DFT code, 3 runs (9 to 11 atoms): 137 to 200 s each on 8 vCPUs (AMD EPYC).", "r²SCAN+rVV10 single point of a clean slab, with the search for lower states, in the DFT code (8 atoms): 94 s on 16 vCPUs (AMD EPYC).", "r²SCAN+rVV10 states of a free atom in the DFT code (1 atoms): 752 s on 8 vCPUs (AMD EPYC).", "r²SCAN+rVV10 relaxation of a bulk metal in the DFT code (2 atoms): 23 s on 8 vCPUs (AMD EPYC).", "PBEsol single point of a clean slab, with the search for lower states, in the DFT code (8 atoms): 49 s on 16 vCPUs (AMD EPYC).", "PBEsol states of a free atom in the DFT code (1 atoms): 55 s on 8 vCPUs (AMD EPYC).", "PBEsol relaxation of a bulk metal in the DFT code (2 atoms): 13 s on 8 vCPUs (AMD EPYC).", "rev-vdW-DF2 single point of a clean slab, with the search for lower states, in the DFT code (8 atoms): 74 s on 16 vCPUs (AMD EPYC).", "rev-vdW-DF2 states of a free atom in the DFT code (1 atoms): 83 s on 8 vCPUs (AMD EPYC).", "rev-vdW-DF2 relaxation of a bulk metal in the DFT code (2 atoms): 14 s on 8 vCPUs (AMD EPYC).", "RPBE single point of a clean slab, with the search for lower states, in the DFT code (8 atoms): 52 s on 16 vCPUs (AMD EPYC).", "RPBE states of a free atom in the DFT code (1 atoms): 33 s on 8 vCPUs (AMD EPYC).", "RPBE relaxation of a bulk metal in the DFT code (2 atoms): 13 s on 8 vCPUs (AMD EPYC)."]}